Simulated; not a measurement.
{"capacitor": "A film of polar (Pca2₁) ZrO₂ (001), 8 cation planes thick, at the polar bulk's lattice, between N-ended MoN(0001) electrodes", "model": "It's a periodic stack at 0 K, which starts as one domain with abrupt, coherent interfaces, though the search may move their outermost anions. One slab of the electrode joins the film's top to the next image's bottom, which shorts the capacitor. The cell's area is 26.7 Å², each plane has 2 of the film's cations, and the electrodes are strained onto it. Unless a change is named, the film starts stoichiometric, with each face ending in half of a plane of O, one for each outermost cation. Polarisation is counted from the cubic fluorite's, with every O kept between its two planes of cations.", "method": "Plane-wave PAW DFT in VASP 6.6.1 at 520 eV, with 6 irreducible k-points, Gaussian smearing of 0.15 eV and no spin. For each face the learned potential PET-MAD proposed structures, from a basin-hopping search of the registry and the outermost atoms' places, at one orientation of the electrode. Where it found several low ones, they were ranked by three DFT steps each, in a film of 6 cation planes whose middle was held as in the bulk. The whole stack's atoms and its third cell vector were then relaxed in r²SCAN+rVV10, with PET-MAD proposing the steps. Every other method is a single point on that structure. A barrier is the distance from the Fermi level to the film's band edge, extrapolated to its outermost cations along the straight line of the electrostatic potential at its middle's atoms, whose slope is the field. In a polar (001) fluorite that line is fitted with a tail from each face, which falls to 31% a plane, so its field is the one that the middle would have without the faces' distortions. r²SCAN+rVV10's edges are those of a crystal that repeats the film's middle, on a Γ-centred mesh and without spin–orbit coupling. Each other method's edges are those, moved by its difference from r²SCAN+rVV10 in the bulk. r²SCAN+rVV10, PBEsol, LDA and RPBE, whose gaps are too small, are each self-consistent in the whole stack, as is TASK, whose gap is wider. The values with HSE06's edges keep r²SCAN+rVV10's potential and Fermi level in the stack. Here HSE06 is also self-consistent in the whole stack, electrode included, on a coarser mesh of 2 irreducible k-points. Its difference from r²SCAN+rVV10 on that mesh is added to r²SCAN+rVV10's values on the usual one. A hybrid isn't reliable in metals, so neither HSE06 value is a reference for the other. As a second code, Quantum ESPRESSO 7.5 repeats PBEsol on the same structure and k-points, with PseudoDojo's norm-conserving pseudopotentials at 84 Ry.", "known_errors": "These ideal interfaces miss our marks against measured ones, which are rough, oxidised and full of defects. Our 52 barriers with HSE06's edges are a mean of 0.6 eV (28%) off, counting three that we couldn't calculate as wholly wrong, and their changes between electrodes 0.47 eV (94%), with 71% of signs right. In GaN the Fermi level always came out too near the valence band, by up to 1.2 eV. In our own tests, HSE06 in the whole stack differed from its edges alone by a mean of 0.15 eV, and by up to 0.7 (25%). An electrode twice as thick moved two stacks' barriers by up to 0.07 eV (3%), and Quantum ESPRESSO matched VASP's PBEsol barriers to a mean of 0.01 eV (under 1%). Faces of nearly the same energy can have very different barriers, and the search can miss a lower one. Between HfO₂, Hf₀.₅Zr₀.₅O₂ and ZrO₂ on one electrode, beyond the usual shift between those films, 30% of the barriers differed by over 0.25 eV (14% of their mean), and the worst by 2.5 eV, which can reverse the change on switching. So such a difference may come from the face that was found, and not from the film or electrode.", "numerical_checks": "The relaxation took 32 DFT points, and left a largest force of 0.030 eV/Å. With the faces' tails fitted, r²SCAN+rVV10's voltage across the film, as the top's barrier less the bottom's, is 1.80 V, where a plain line gives 1.50. A single point with spin kept some moments, but changed the energy by under 0.005 eV a cell, which is too little to tell whether the stack is magnetic. A finer k-mesh moves PBEsol's barriers by up to 0.007 eV (0.2% of its gap), and the voltage across the film from 1.644 to 1.642 V (by 0%).", "doubts": ["The electrode is strained by up to 7.6%."], "the_film's_bulk": {"lattice": "stress-free", "atoms_in_its_cell": 12, "that_cell's_r²SCAN+rVV10_edges_A": [5.269, 5.059, 5.081], "angles_deg": [90.0, 90.0, 90.0], "gaps_eV": {"r²SCAN+rVV10": 4.39, "PBEsol": 3.83, "LDA": 3.79, "RPBE": 3.93, "TASK": 5.1, "HSE06": 5.53}, "the_polar_phase's_r²SCAN+rVV10_polarisation_across_the_film_uC_per_cm2": 54.3, "its_PBEsol_optical_permittivity": 5.43}, "the_electrodes": {"crystal": "NiAs-type MoN", "face": "N-ended MoN(0001)", "r²SCAN+rVV10_bulk_a_b_c_A": [2.852, 2.852, 5.681], "principal_strains_to_fit_the_film_percent": [2.4, -7.6], "atomic_planes": 7, "atoms_in_its_first_plane": {"N": 4}}, "outcome_polarised_upwards": "It stays polar, with 137% of the bulk's polarisation across its middle.", "barriers_at_the_bottom_and_top_eV": {"HSE06's edges on r²SCAN+rVV10's line-up": {"for_electrons": [1.98, 3.78], "for_holes": [3.58, 1.78]}, "r²SCAN+rVV10": {"for_electrons": [1.57, 3.37], "for_holes": [2.85, 1.05]}, "PBEsol": {"for_electrons": [1.31, 2.96], "for_holes": [2.55, 0.9]}, "LDA": {"for_electrons": [1.29, 2.93], "for_holes": [2.53, 0.89]}, "RPBE": {"for_electrons": [1.37, 3.04], "for_holes": [2.59, 0.93]}, "TASK": {"for_electrons": [1.93, 3.89], "for_holes": [3.2, 1.24]}, "HSE06 in the whole stack": {"for_electrons": [1.94, 4.03], "for_holes": [3.62, 1.53]}, "PBEsol in Quantum ESPRESSO": {"for_electrons": [1.25, 2.97], "for_holes": [2.61, 0.89]}}, "upward_field_in_the_film_MV_per_cm": {"r²SCAN+rVV10": 10.2, "PBEsol": 9.4, "LDA": 9.4, "RPBE": 9.5, "TASK": 11.2, "HSE06 in the whole stack": 11.9, "PBEsol in Quantum ESPRESSO": 9.8}, "barriers_on_the_coarser_mesh_eV": {"r²SCAN+rVV10": {"for_electrons": [1.55, 3.36], "for_holes": [2.88, 1.07]}, "HSE06": {"for_electrons": [1.91, 4.02], "for_holes": [3.65, 1.54]}}, "notes_on_the_results": {"doubts": ["In this stack, the bottom electrode's plane 2, counted from the film, rearranged, with atoms 1.0 Å (rms) from its crystal's sites."]}, "run_times": ["search for an interface's structure with the learned potential PET-MAD, 2 runs (52 atoms): 380 to 388 s each on 32 vCPUs (AMD EPYC).", "first relaxation of a capacitor with the learned potential PET-MAD, 5 runs (64 to 76 atoms): 17 to 34 s each on 8 vCPUs (AMD EPYC, Intel Xeon).", "PBEsol single points of a capacitor, and of a crystal that repeats its film's middle, in Quantum ESPRESSO (76 atoms): 1,700 s on 32 vCPUs (AMD EPYC)."]}